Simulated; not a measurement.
{"formula": "Fe3Ta2S8", "space_group": "Pbam", "property": "plasma frequency and Fermi velocity", "method": {"name": "r²SCAN", "program": "The DFT code and BoltzTraP2 26.3.1", "known_error": "In our tests on 28 metals, its plasma frequencies missed the measured ones by 13% in the median and were mostly too high, most of all in the magnets Fe and FeSn, at 1.7 and 2.6 times the measured."}, "notes": ["BoltzTraP2 interpolated the bands from 216 irreducible k-points. The sums over the Fermi surface are at 300 K, without spin–orbit coupling. The plasma frequency is Drude's, unscreened. All electrons are taken to have one mean free path λ, which isn't calculated. Correlations that make electrons heavier are left out.", "These are the figures of the magnetic order that is given, and can change much with that order.", "The remaining notes are on the crystal's structure and ground state.", "Without a U, r²SCAN can turn an insulating sulfide or selenide with moments into a metal, as r²SCAN did GaV₄S₈ in our tests, though most such metals had no gap in HSE06 either.", "r²SCAN can give a metal moments that are too large, or that the real one lacks, and can choose the wrong order."], "caution": "Some of these results are doubtful; see the notes after them.", "structure": {"cell": {"a": 10.515, "b": 14.547, "c": 3.281}, "sites": [["Fe", "2a", 0, 0, 0], ["Fe", "4g", 0.1422, 0.2718, 0], ["Ta", "4h", 0.1927, 0.8756, 0.5], ["S", "4g", 0.0192, 0.846, 0], ["S", "4g", 0.2137, 1.001, 0], ["S", "4h", 0.0744, 0.3684, 0.5], ["S", "4h", 0.2328, 0.711, 0.5]], "relaxed_in": "r²SCAN", "starting_structure": "a guess, made by putting other elements into another crystal's structure, and relaxing or resizing it with learned potentials"}, "values": {"plasma_frequency_eV": 1.27, "rms_fermi_velocity_1e5_m_per_s": 2.93, "resistivity_times_mean_free_path_1e-16_ohm_m2": 94.4, "lowest_plasma_frequency_eV": 0.3, "highest_plasma_frequency_eV": 2.15, "resistivity_times_mean_free_path_along_best_axis_1e-16_ohm_m2": 34.4, "resistivity_times_mean_free_path_along_worst_axis_1e-16_ohm_m2": 925, "spin_polarisation_of_current_percent": -100}, "ground_state": {"method": "r²SCAN", "program": "dft", "energy_above_hull_meV_per_atom": 56, "magnetic_order": "ferromagnetic"}, "notes_on_the_results": {"notes": ["The plasma frequency is 2.15 eV along c, 0.38 along a and 0.30 along b, with a root mean square of 1.27.", "The resistivity times λ is 34.4 × 10⁻¹⁶ Ω m² along c, 598 along a and 925 along b, with a harmonic mean of 94.4.", "The mean plasma frequency is 0.06 eV for the majority spin and 1.27 eV for the minority spin, which add in squares. In these sums the two spins have 0.00 and 0.14 states per eV and atom. With one relaxation time, the current's spin polarisation is 100%, in favour of the minority spin.", "Its free electrons move almost only along one direction. Such a metal often opens a gap by a Peierls distortion, which needs a larger cell or less symmetry than the relaxation allows."]}, "run_times": {"this_property": ["r²SCAN single point with band energies, 7 runs (26 atoms, 192 k-points, spin-polarised): from 51 s (bands at 40 k-points) to 1.9 min (bands at 160 k-points) on 16 vCPUs (AMD EPYC), summing to 10 min.", "BoltzTraP2, band interpolation and Boltzmann transport, 3 runs (26 atoms, 12 bands): from 2 s (40 irreducible k-points) to 3 s (216 irreducible k-points) on 4 vCPUs (Intel Xeon), summing to 7 s.", "Together these used 2.8 vCPU-hours."]}}